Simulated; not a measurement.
{"material": "amorphous La₃₆Si₃₆Mg₂₂Ti₆ oxynitride with 23% N", "family": "silicate, aluminate and oxynitride glasses", "design": {"Al": 0, "Mg": 22, "Sr": 0, "La": 36, "Y": 0, "Sc": 0, "Ta": 0, "Ti": 6, "nitrogen": 23}, "nominal_atomic_percent": {"La": 14.79, "Si": 14.79, "Mg": 9.04, "Ti": 2.46, "O": 45.38, "N": 13.55}, "method": "One small cell of this glass, which a learned potential quenched from the melt. r²SCAN in the DFT code relaxed the atoms without spin, in a cell whose volume the potential had set, and HSE06 was run on the result. A gap lies between a cell's highest filled and lowest empty levels at Γ, so tail and defect states count. The formation energy is from the elements' crystals and O₂ and N₂ molecules, with no correction. The quench is many orders of magnitude faster than any real melt's, and the glass has no hydrogen or pores, so a deposited film may be denser or lighter. This composition may crystallise, unmix or lose nitrogen when it is really melted.", "check_against_measurements": "None of these values has been checked against measurements.", "atoms_in_the_cell": {"La": 12, "Mg": 7, "N": 10, "O": 36, "Si": 11, "Ti": 2}, "shows_crystalline_order": false, "formation_energy_ev_per_atom": -2.815, "r2scan_gap_ev": 2.585, "hse06_gap_ev": 3.662, "relaxation": {"converged": true, "steps": 7, "energy_change_ev": -0.162, "largest_force_left_ev_per_angstrom": 0.058}, "structure_from_the_learned_potential": {"cubic_cell_side_angstrom": 10.284, "positions_angstrom": {"La": [[9.611, 8.776, 7.708], [8.48, 1.437, 0.164], [5.297, 7.461, 3.504], [3.238, 4.064, 4.155], [10.104, 5.137, 6.374], [1.849, 6.336, 10.172], [8.436, 4.986, 9.789], [7.008, 3.748, 2.666], [1.439, 8.098, 4.301], [8.162, 9.994, 3.981], [3.345, 2.962, 0.49], [5.944, 8.61, 10.159]], "Mg": [[0.265, 4.134, 2.574], [1.079, 1.036, 2.681], [8.33, 1.859, 7.138], [1.386, 9.681, 0.023], [3.487, 3.692, 7.711], [6.268, 9.413, 6.673], [3.254, 0.587, 5.208]], "N": [[3.642, 4.976, 9.472], [4.992, 5.097, 6.659], [7.614, 5.535, 6.471], [4.672, 9.757, 8.113], [1.853, 9.942, 8.362], [10.203, 8.189, 10.021], [4.896, 9.806, 2.02], [6.724, 3.083, 5.192], [5.561, 0.468, 4.588], [1.256, 2.805, 3.866]], "O": [[5.415, 7.63, 6.082], [9.613, 2.762, 5.891], [0.036, 5.566, 8.68], [6.462, 0.641, 9.617], [4.847, 6.733, 1.059], [0.181, 7.502, 5.994], [10.159, 10.273, 1.45], [8.153, 10.089, 6.204], [7.014, 1.288, 2.437], [5.724, 4.191, 0.76], [9.062, 3.409, 1.415], [9.748, 7.915, 2.533], [7.887, 9.108, 1.079], [4.482, 2.276, 8.829], [7.644, 7.622, 3.924], [2.94, 9.106, 6.004], [5.856, 5.263, 4.119], [6.205, 1.343, 7.092], [1.5, 1.343, 6.263], [3.131, 7.477, 7.986], [7.89, 6.03, 1.811], [8.179, 3.012, 8.823], [2.382, 4.979, 6.373], [10.269, 0.545, 4.319], [3.28, 6.62, 4.519], [6.217, 6.107, 9.257], [9.904, 0.952, 8.248], [9.644, 5.588, 3.758], [4.612, 2.31, 2.716], [7.262, 8.172, 8.044], [2.461, 0.757, 1.117], [2.496, 8.491, 1.363], [1.866, 2.526, 8.615], [4.072, 2.364, 5.775], [2.572, 10.116, 3.469], [1.968, 4.66, 1.702]], "Si": [[6.35, 4.67, 5.633], [1.246, 1.201, 7.939], [0.464, 1.94, 5.087], [3.154, 9.123, 7.644], [9.473, 8.77, 1.098], [5.341, 0.984, 8.488], [5.46, 0.899, 2.896], [8.681, 6.703, 3.049], [5.647, 1.881, 5.587], [3.216, 9.823, 1.962], [5.038, 5.472, 10.269]], "Ti": [[6.419, 6.589, 7.348], [3.642, 6.402, 6.426]]}}, "structure_relaxed_by_dft": {"cubic_cell_side_angstrom": 10.284, "positions_angstrom": {"La": [[9.631, 8.738, 7.73], [8.476, 1.459, 0.15], [5.313, 7.46, 3.488], [3.22, 4.049, 4.108], [10.134, 5.098, 6.393], [1.869, 6.347, 10.158], [8.417, 5.008, 9.768], [7.018, 3.768, 2.677], [1.436, 8.093, 4.284], [8.165, 10.002, 3.982], [3.372, 2.959, 0.486], [5.965, 8.605, 10.14]], "Mg": [[0.255, 4.13, 2.577], [1.089, 1.018, 2.677], [8.319, 1.839, 7.125], [1.408, 9.673, 0.038], [3.471, 3.663, 7.698], [6.263, 9.417, 6.655], [3.26, 0.569, 5.217]], "N": [[3.626, 4.966, 9.507], [4.98, 5.124, 6.684], [7.612, 5.546, 6.485], [4.665, 9.744, 8.115], [1.847, 9.937, 8.366], [10.222, 8.189, 10.05], [4.912, 9.848, 2.026], [6.7, 3.1, 5.208], [5.551, 0.48, 4.619], [1.228, 2.784, 3.858]], "O": [[5.421, 7.633, 6.049], [9.593, 2.705, 5.873], [0.004, 5.612, 8.621], [6.446, 0.643, 9.617], [4.85, 6.723, 1.083], [0.238, 7.472, 5.988], [10.164, 0.02, 1.441], [8.138, 10.085, 6.195], [7.013, 1.331, 2.469], [5.718, 4.206, 0.786], [9.073, 3.398, 1.4], [9.768, 7.945, 2.554], [7.891, 9.126, 1.099], [4.458, 2.266, 8.801], [7.657, 7.623, 3.92], [2.934, 9.092, 6.0], [5.883, 5.296, 4.138], [6.209, 1.335, 7.106], [1.503, 1.321, 6.261], [3.137, 7.473, 7.986], [7.923, 6.04, 1.801], [8.176, 3.017, 8.805], [2.361, 4.956, 6.33], [0.018, 0.493, 4.322], [3.307, 6.581, 4.497], [6.192, 6.111, 9.25], [9.888, 0.932, 8.243], [9.646, 5.587, 3.741], [4.593, 2.338, 2.758], [7.26, 8.163, 8.038], [2.464, 0.776, 1.133], [2.542, 8.506, 1.333], [1.809, 2.54, 8.599], [4.052, 2.356, 5.818], [2.58, 10.102, 3.468], [1.948, 4.665, 1.712]], "Si": [[6.342, 4.688, 5.65], [1.226, 1.189, 7.941], [0.463, 1.902, 5.092], [3.144, 9.115, 7.641], [9.479, 8.797, 1.102], [5.324, 0.979, 8.49], [5.46, 0.928, 2.927], [8.697, 6.718, 3.038], [5.635, 1.892, 5.623], [3.236, 9.84, 1.958], [5.033, 5.478, 10.278]], "Ti": [[6.417, 6.62, 7.332], [3.628, 6.378, 6.418]]}}, "run_times": ["a learned potential's quench at 7 K/ps in LAMMPS, 4 melts to a run, 4 runs (397 to 402 atoms): 3,661 to 4,724 s each on 4 vCPUs (AMD EPYC).", "a learned potential's quench of 6 small cells in LAMMPS (78 atoms): 261 s on 4 vCPUs (AMD EPYC).", "r²SCAN relaxation, 6 runs (78 atoms): 29 to 159 s each on 16 vCPUs (AMD EPYC, Intel Xeon).", "r²SCAN single point, 6 runs (78 atoms): 6 to 18 s each on 16 vCPUs (AMD EPYC, Intel Xeon).", "HSE06 single point, 6 runs (78 atoms): 14 to 42 s each on 16 vCPUs (AMD EPYC, Intel Xeon)."]}